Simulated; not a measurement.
{"solid": "TaB", "about": "A crystal that was tested as a rival to conductors in their atomic layer deposition. It may be unstable, or no solid at these temperatures. It was relaxed from a database's structure, with no shaking. No other forms were searched, so this needn't be the lowest or the usual one.", "method": "Plane-wave PAW DFT, with no Hubbard U or spin–orbit coupling. rev-vdW-DF2 made the structures, and the other functionals are single points on those. Each energy had a search for lower electronic states, and is extrapolated to no smearing. optB88-vdW is close kin to rev-vdW-DF2, so their agreement shows little, and RPBE has no dispersion, which leaves layered and molecular crystals strained or unbound. Every functional's thermal terms come from rev-vdW-DF2's harmonic phonons (by phonopy), at a fixed volume, with no electronic, magnetic or configurational entropy. Melting, sublimation and other changes of phase are ignored.", "lab_check": "This sort of solid hasn't been checked against measurements here.", "formation_in_eV_an_atom": {"from": "solid Ta and α-boron", "static_energy": {"rev-vdW-DF2": -0.816, "r²SCAN+rVV10": -0.898, "optB88-vdW": -0.764, "RPBE": -0.814}, "agreement_on_that": "The methods agree on the sign, and range over 0.13 eV an atom, or 16% of their mean.", "enthalpy_at_298_K": {"rev-vdW-DF2": -0.826, "r²SCAN+rVV10": -0.908, "optB88-vdW": -0.774, "RPBE": -0.823}, "free_energy_at_200_°C": {"rev-vdW-DF2": -0.804, "r²SCAN+rVV10": -0.886, "optB88-vdW": -0.752, "RPBE": -0.801}, "free_energy_at_300_°C": {"rev-vdW-DF2": -0.8, "r²SCAN+rVV10": -0.882, "optB88-vdW": -0.748, "RPBE": -0.797}, "free_energy_at_400_°C": {"rev-vdW-DF2": -0.796, "r²SCAN+rVV10": -0.878, "optB88-vdW": -0.744, "RPBE": -0.793}}, "in_rev-vdW-DF2": {"space_group": "Cmcm (63)", "volume_in_Å³_an_atom": 11.26, "shortest_distances_in_Å": {"B–B": 1.891, "B–Ta": 2.396, "Ta–Ta": 2.91}, "structure": {"cell": {"a_Å": 4.645, "b_Å": 4.645, "c_Å": 3.156, "alpha": 90.0, "beta": 90.0, "gamma": 138.593}, "fractional_positions": "Ta 0.8542 0.1458 0.2500; Ta 0.1458 0.8542 0.7500; B 0.5600 0.4400 0.2500; B 0.4400 0.5600 0.7500"}, "phonons": {"atoms_in_the_supercell": 48, "highest_in_cm⁻¹_with_no_LO–TO_splitting": 657, "zero_point_energy_in_eV_an_atom": 0.068, "entropy_at_298_K_in_J/K_a_mole_of_formula_units": 38.0}}, "run_times": ["rev-vdW-DF2 relaxation of a crystal (4 atoms): 12 s on 16 vCPUs (AMD EPYC).", "rev-vdW-DF2 single point, with a search for lower electronic states (4 atoms): 14 s on 16 vCPUs (AMD EPYC).", "r²SCAN+rVV10 single point, with a search for lower electronic states (4 atoms): 20 s on 16 vCPUs (AMD EPYC).", "optB88-vdW single point, with a search for lower electronic states (4 atoms): 13 s on 16 vCPUs (AMD EPYC).", "RPBE single point, with a search for lower electronic states (4 atoms): 12 s on 16 vCPUs (AMD EPYC).", "rev-vdW-DF2 forces for phonopy's finite displacements, in the DFT code (48 atoms): 76 s on 16 vCPUs (AMD EPYC)."]}